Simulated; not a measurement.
{"formula": "PuTcF7", "space_group": "P2_1", "property": "orbital make-up of the electronic states", "method": {"name": "r²SCAN+U (U = 1 eV on Pu), with Löwdin's projections of the states", "program": "dft", "known_error": "We haven't tested it with a U on an f shell, and without a U another choice of orbitals often changes a share by 10 to 60% of itself, and typically moves a centre by 0.1 eV, or by 0.3 for an early metal's d and 0.7 for a metal's p."}, "notes": ["The DFT code projects the states on free atoms' orbitals, made orthogonal by Löwdin's method, and our own script averages over energy, so counts and shares are approximate.", "A shell's centre is the mean energy of the middle 80% of its filled states, over all its element's atoms, and its marks are the means around their 10% and 90% points. Its count includes its share of the bonds, so a formally empty shell has one too.", "What a shell has below the lowest energy that is counted, as in the 2s bands of N, O and F, is left out, so its count can be short.", "Energies are from the valence-band top, and states are counted down to −12 eV. A shell may have gaps between its marks, so its centre is a mean and needn't be a level. Weight in a distant band can pull a mark far out, and the centre too.", "The U lowers the filled states of the shell that it acts on and raises the empty ones, so these figures depend on its size.", "In reality the 5f states of Pu are much changed by spin–orbit coupling and by correlation, which are left out, so their figures are only a rough guide.", "The shares of the highest filled and the lowest empty state are means over any states that are degenerate with them. Those within 0.3 eV can differ, since a flatter band nearby can outweigh that state.", "The rest of the states lies in shells that aren't named, such as most elements' outer s, or in no orbital, as between the atoms. Most metals' empty p shells aren't projected on, so their neighbours' counts and shares take in part of that weight.", "The d shell of Pu is wide enough to take in part of the neighbours' states, so its weight in the filled states can be too high.", "The remaining notes are on the crystal's structure and ground state.", "r²SCAN+U can choose the wrong magnetic order, or give one to a crystal that really has none."], "caution": "The crystal's structure or ground state is in some doubt; see the notes after the results.", "values": {"filled_shells": {"Pu 6d": {"electrons_per_atom": 0.9, "centre_eV": -6.13, "lower_mark_eV": -7.8, "upper_mark_eV": -4.4}, "Pu 5f": {"electrons_per_atom": 5.1, "centre_eV": -0.6, "lower_mark_eV": -2.7, "upper_mark_eV": 0.0}, "Tc 4d": {"electrons_per_atom": 4.5, "centre_eV": -4.7, "lower_mark_eV": -8.0, "upper_mark_eV": -1.6}, "F 2p": {"electrons_per_atom": 5.5, "centre_eV": -5.56, "lower_mark_eV": -7.5, "upper_mark_eV": -4.2}}, "shares_within_0.3_eV_of_the_valence_band_top_percent": {"Pu 5f": 95, "F 2p": 3, "Tc 4d": 1, "the rest": 1}, "shares_within_0.3_eV_of_the_conduction_band_bottom_percent": {"Tc 4d": 79, "F 2p": 15, "Pu 5f": 4, "Pu 6d": 1, "the rest": 1}, "shares_of_the_highest_filled_state_percent": {"Pu 5f": 95, "F 2p": 3, "Tc 4d": 1, "the rest": 1}, "shares_of_the_lowest_empty_state_percent": {"Tc 4d": 77, "F 2p": 10, "Pu 5f": 8, "Pu 6d": 4}, "other_spins_edge_below_the_valence_band_top_eV": 1.49, "other_spins_edge_above_the_conduction_band_bottom_eV": 1.32, "top_and_bottom_have_opposite_spins": false}, "structure": {"cell": {"a": 6.112, "b": 5.662, "c": 8.336, "beta": 101.04}, "sites": [["Pu", "2a", 0.17, 0, 0.1851], ["Tc", "2a", 0.3015, 0.0101, 0.7194], ["F", "2a", 0.0686, 0.6737, 0.0243], ["F", "2a", 0.0395, 0.8153, 0.7132], ["F", "2a", 0.1196, 0.2923, 0.7152], ["F", "2a", 0.248, 1.004, 0.4838], ["F", "2a", 0.3625, 0.0218, 0.9579], ["F", "2a", 0.4414, 0.7098, 0.2838], ["F", "2a", 0.5032, 0.2358, 0.2678]], "relaxed_in": "r²SCAN+U (U = 1 eV on Pu)", "starting_structure": "a guess, made by putting other elements into another crystal's structure, and relaxing or resizing it with learned potentials"}, "ground_state": {"method": "r²SCAN+U", "program": "dft", "energy_above_hull_meV_per_atom": 0, "magnetic_order": "ferrimagnetic", "kind_of_order_is_decided_in_this_method": false}, "notes_on_the_results": {"notes": ["The remaining notes are on the crystal's structure and ground state.", "The ground state's moments on plutonium are the spins alone, without the orbital moments that spin–orbit coupling brings. The real moments on plutonium, and their order, may be quite different, or they may vanish.", "The magnetic order is undecided, since the lowest states are too close to rank with confidence.", "The electrons with a U may settle in several states, and this is the lowest that a search found in this cell.", "The crystal has moments on Tc, which has no U, and in our tests on such compounds the gap in r²SCAN+U was typically a third of HSE06's.", "A further run with spin–orbit coupling ended with markedly other moments than the ground state's, which may or may not be the coupling's doing."]}, "run_times": {"this_property": ["r²SCAN+U single point with density of states (18 atoms, 75 k-points, 700-point k-mesh for the density of states, spin-polarised): 2.1 min on 16 vCPUs (AMD EPYC)."]}}